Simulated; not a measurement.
{"reaction": "Ti(CH3)Cl3 + HN(CH3)2 → Ti(N(CH3)2)(CH3)Cl2 + HCl", "what": "Protolysis in the gas: the N(CH3)2 of HN(CH3)2 takes the place of Cl on Ti, and that leaves with its H.", "about": "One reaction of two uncharged molecules in the gas. The first is a precursor for atomic layer or chemical vapour deposition, a fragment of one or the product of its earlier exchanges, and the other a co-reactant, etchant, by-product or radical that it may meet. Such reactions run where doses overlap, and are only analogues of those on a surface. The reaction was listed by rule, so the same pair may react faster in another way, and its molecules may never have been made. Each is taken as a monomer, though some, such as BH3 and many of Al's, dimerise. Formulas show which atoms are joined, and no multiple bonds.", "method": {"program": "PySCF 2.15.1, in Gaussian basis sets with density fitting. Elements beyond Kr have scalar-relativistic core potentials, and lighter ones no relativity.", "search": "The learned potential OrbMol-v2 searched each molecule's shapes, conformers and spins. It sought the path from random guesses with the bonds half made, and by drawing the free molecules together, and followed each saddle down on both sides. Isomers of one complex are taken to interconvert freely.", "structures": "The lowest few forms of each molecule and the lowest path's saddles were relaxed in ωB97X-D3(BJ), in def2-TZVP with def2-SVP on C and H. So were that path's intermediates, and the reactants' complex and the deepest one where the potential binds them by over 34 kJ/mol, in one whole spin. That functional also gave the harmonic vibrations (by finite differences), the dipoles, the Mayer bond orders and the Hirshfeld charges, whose free atoms are spherical, spin-restricted Hartree–Fock ones.", "energies": "Single points on those structures in def2-TZVPD, with no counterpoise correction. ωB97M-V is the main method, and each molecule has the spin that is lowest in it. Open shells are unrestricted, and so is a singlet saddle, pair's complex or molecule with a partly filled d shell, where ωB97X-D3(BJ) finds that lower. Those states were tested for stability only in that functional, from which the others start. The d⁰ molecules of Cr, Ru and Os were tested too, unless a doubt says otherwise, but are taken as open shells only where all four functionals prefer that by 8 kJ/mol or more, since exact exchange favours it. Other singlet molecules are restricted and untested. r²SCAN has no exact exchange, and usually puts barriers too low. Spin–orbit coupling is left out, but for the levels of free O, OH and halogen atoms, which are from separate first-order PBE0 runs in our DFT code.", "CCSD(T)": "On restricted Hartree–Fock orbitals with a frozen core, in def2-TZVPP, plus MP2's change on going to def2-QZVPP. It isn't extrapolated to a complete basis. Transition metals' outer s and p shells, and the d shells of Ga to Br and In to I, are correlated in these valence bases with no counterpoise correction, which overbinds their saddles and complexes (by up to 26 kJ/mol, or 39%, in a few tests in MP2).", "thermal_terms": "Ideal gases at 1 bar, of rigid rotors with unscaled harmonic vibrations, each in one conformer. The entropy of modes under about 100 cm⁻¹ is damped by Grimme's formula. All the methods share these terms.", "rates": "Transition-state theory from the free reactants over each saddle, with Eckart's tunnelling. That is in series with their meeting, as hard spheres 5 Å across, and with the products' parting, by detailed balance with such a meeting (or for a single product, with its falling apart at kT/h). They're forward rates, in the limit of high pressure, with any complex in a steady state. An error of 10 kJ/mol changes one eightfold at 300 °C. The shared entropies' error can be tenfold too, and isn't in the spread."}, "known_errors": ["Against measurements on small molecules, ωB97M-V missed three of our five marks. Its reaction enthalpies are off by 7 kJ/mol on average (8%) in 27 cases with no transition metal, which passed, and by 20 (24%) in 14 with one, which missed. Its 16 rates of abstraction are off threefold on average, which passed. Its 12 other rates are off twentyfold, and their changes between like cases by 106%, which missed. The worst are its only two of transition metals: Ti(NMe2)4 with NH3 is ten million times too slow, for no known reason, and Fe(CO)4 with H2, which changes spin, 20,000 times too fast. Its 20 activation energies are off by 7 kJ/mol (42%), which missed. In that order CCSD(T), which lacks that Ti case, is off by 6%, 16%, elevenfold, eightfold and 21%. Four more cases have no calculated rate. Nearly all the rates are of silanes and germanes, and none is of Mo, W, Ru, Rh or Ir, nor of an exchange between centres, a silylation, an addition to an oxo or a transfer of O.", "In 47 random cases with a rate, most of them small, a separate search from other random starts gave one over ten times higher in 1 (2%), by 300,000 times, and over ten times lower in 2.", "DFT refines only the potential's lowest saddle for a stage, unless that fails. "], "molecules": {"Ti(CH3)Cl3": {"spin": "singlet", "reacting_bonds": ["Ti–Cl 2.17 Å, order 1.15"], "dipole_D": 1.74, "symmetry_number": 3}, "HN(CH3)2": {"spin": "singlet", "reacting_bonds": ["H–N 1.01 Å, order 0.98"], "dipole_D": 1.07, "symmetry_number": 1}, "Ti(N(CH3)2)(CH3)Cl2": {"spin": "singlet", "reacting_bonds": ["Ti–N 1.83 Å, order 1.17"], "dipole_D": 3.93, "symmetry_number": 1}, "HCl": {"spin": "singlet", "reacting_bonds": ["H–Cl 1.28 Å, order 0.99"], "dipole_D": 1.26, "symmetry_number": 1}}, "reaction_enthalpy_at_298_K_kJ_mol": {"ωB97M-V": 46.5, "PW6B95-D3(BJ)": 49.4, "PBE0-D3(BJ)": 47.6, "r²SCAN-D4": 49.6, "CCSD(T)": 38.0, "range": "11.6 kJ/mol, 25% of their mean size", "signs": "agree"}, "of_which_zero_point_kJ_mol": -13.1, "reaction_entropy_at_298_K_J_mol_K": -8.1, "ωB97M-V_reaction_free_energy_at_1_bar_kJ_mol": {"100 °C": 50.0, "200 °C": 51.2, "300 °C": 52.3, "400 °C": 53.3}, "paths": [{"whole_spin": "singlet", "tries": 128, "path": "The lowest found. A lower one may exist.", "stages": [{"saddle_between": "the reactants' complex and the products' complex, by descents in DFT", "imaginary_mode_cm-1": "509i", "enthalpy_over_the_free_reactants_at_298_K_kJ_mol": {"ωB97M-V": 53.7, "PW6B95-D3(BJ)": 55.0, "PBE0-D3(BJ)": 40.5, "r²SCAN-D4": 37.7, "CCSD(T)": 50.8, "range": "17.3 kJ/mol, 36% of their mean size", "signs": "agree"}, "of_which_zero_point_kJ_mol": -13.4, "entropy_at_298_K_J_mol_K": -147.5, "parting": ["Ti–Cl 3.23 Å, order 0.21", "H–N 1.44 Å, order 0.23"], "forming": ["Ti–N 1.92 Å, order 0.88", "H–Cl 1.44 Å, order 0.70"], "charge_on_the_first_reactants_atoms_e": -0.17, "structure_Å": "Ti 0.00 0.00 0.00; C -0.99 0.73 -1.60; H -1.87 1.32 -1.27; H -1.33 -0.12 -2.22; H -0.29 1.37 -2.16; Cl 1.59 2.79 -0.36; Cl -1.41 -1.49 0.75; Cl 1.86 -0.97 -0.60; C 0.95 0.75 2.63; H 0.39 0.08 3.30; H 1.84 0.22 2.26; H 1.30 1.63 3.21; N 0.13 1.19 1.51; H 0.90 2.09 0.69; C -1.08 1.91 1.90; H -0.82 2.83 2.45; H -1.72 1.28 2.55; H -1.66 2.20 1.01"}], "lowest_complexes_found": [{"what": "the reactants' complex", "enthalpy_over_the_free_reactants_at_298_K_kJ_mol": {"ωB97M-V": -71.1, "PW6B95-D3(BJ)": -68.2, "PBE0-D3(BJ)": -70.5, "r²SCAN-D4": -66.9, "range": "4.2 kJ/mol, 6% of their mean size", "signs": "agree"}, "entropy_at_298_K_J_mol_K": -168.3, "parting": ["Ti–Cl 2.29 Å, order 0.97", "H–N 1.02 Å, order 0.93"], "forming": ["Ti–N 2.22 Å, order 0.48", "H–Cl 2.44 Å, order 0.03"], "charge_on_the_first_reactants_atoms_e": -0.27}]}], "rates": {"°C": [100, 200, 300, 400], "log10_rate_constant_cm3_per_molecule_and_s": {"ωB97M-V": [-21.7, -20.1, -19.0, -18.3], "PW6B95-D3(BJ)": [-21.9, -20.3, -19.2, -18.4], "PBE0-D3(BJ)": [-19.9, -18.7, -17.9, -17.3], "r²SCAN-D4": [-19.6, -18.4, -17.6, -17.1], "CCSD(T)": [-21.3, -19.8, -18.8, -18.0], "range": [2.3, 1.9, 1.6, 1.3]}, "ωB97M-V_log10_chance_per_collision": [-12.3, -10.7, -9.7, -9.0], "ωB97M-V_limited_at_300_°C_by": "a saddle", "ωB97M-V_tunnelling_factor_at_the_highest_saddle": [1.2, 1.1, 1.1, 1.1]}, "run_times": ["search over shapes, conformers and spins, with the learned potential OrbMol-v2, 4 runs (2 to 16 atoms): 10 to 63 s each on 4 vCPUs (AMD EPYC, Intel Xeon).", "ωB97X-D3(BJ) relaxations and vibrations, and single points in four functionals, in PySCF, 2 runs (8 to 16 atoms): 237 to 984 s each on 8 vCPUs (AMD EPYC).", "ωB97X-D3(BJ) relaxations and vibrations, and single points in four functionals, in PySCF, 2 runs (2 to 10 atoms): 8 to 95 s each on 4 vCPUs (AMD EPYC).", "search for a reaction's path, with the learned potential OrbMol-v2, 2 runs (18 atoms): 443 to 506 s each on 16 vCPUs (AMD EPYC).", "ωB97X-D3(BJ) saddle search and vibrations, and single points in four functionals, in PySCF (18 atoms): 3,678 s on 8 vCPUs (Intel Xeon).", "ωB97X-D3(BJ) relaxation of a complex, its vibrations, and single points in four functionals, in PySCF (18 atoms): 2,005 s on 8 vCPUs (AMD EPYC).", "CCSD(T) in a triple-zeta basis, and MP2 in that and a quadruple-zeta one, in PySCF, 2 runs (16 to 18 atoms): 3,311 to 6,264 s each on 32 vCPUs (AMD EPYC).", "CCSD(T) in a triple-zeta basis, and MP2 in that and a quadruple-zeta one, in PySCF (8 atoms): 796 s on 8 vCPUs (AMD EPYC).", "CCSD(T) in a triple-zeta basis, and MP2 in that and a quadruple-zeta one, in PySCF, 2 runs (2 to 10 atoms): 4 to 91 s each on 4 vCPUs (AMD EPYC)."]}